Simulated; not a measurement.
{"formula": "ZnMn2O8", "space_group": "P-3", "property": "effective masses", "method": {"name": "r²SCAN+rVV10 without spin–orbit coupling or phonons, as the bare bands' conductivity masses, averaged over each edge's carriers at 300 K", "program": "The DFT code and BoltzTraP2 26.3.1"}, "notes": ["A carrier's mass is the harmonic mean over directions.", "The distance to the next band is the least at one k-point, among the states within 0.1 eV of the edge.", "Coordinates of k are in the reciprocal axes of the conventional cell.", "The remaining notes are on the crystal's structure and ground state.", "The gap of an oxide of Zn, Cd, In or tetravalent Sn in r²SCAN+rVV10 is often half the real one."], "caution": "Some of these results are doubtful; see the notes after them.", "structure": {"cell": {"a": 4.976, "c": 6.825}, "sites": [["Zn", "1a", 0, 0, 0], ["Mn", "2d", "1/3", "2/3", 0.2538], ["O", "2d", "1/3", "2/3", 0.4828], ["O", "6g", 0.0425, 0.3495, 0.1747]], "relaxed_in": "r²SCAN+rVV10", "starting_structure": "a guess, made by putting other elements into another crystal's structure, and relaxing or resizing it with learned potentials"}, "values": {"electron_mass_mₑ": 2.0, "electron_masses_by_direction_mₑ": {"in the ab plane": 2.0, "along c": 2.1}, "electron_density_of_states_mass_mₑ": 3.1, "effective_density_of_conduction_states_at_300_K_per_cm3": 1.4e+20, "conduction_bottom_at": "near k = (0.33, 0.33, 0.1)", "distance_to_the_next_conduction_band_eV": 0.35, "hole_mass_mₑ": 3.8, "hole_masses_by_direction_mₑ": {"in the ab plane": 2.6, "along c": 31}, "hole_density_of_states_mass_mₑ": 16, "effective_density_of_valence_states_at_300_K_per_cm3": 1.5e+21, "valence_top_at": "L", "distance_to_the_next_valence_band_eV": 0.0}, "ground_state": {"method": "r²SCAN+rVV10", "program": "dft", "energy_above_hull_meV_per_atom": 240, "magnetic_order": "none"}, "notes_on_the_results": {"notes": ["HSE06 puts the valence top at M, so the holes' masses may differ from these."], "on_the_method": {"known_error": "We have no test on bands as narrow as its holes', whose masses depend strongly on the functional, and whose real carriers often hop as small polarons."}}, "run_times": {"this_property": ["r²SCAN+rVV10 single point with band energies, 2 runs (11 atoms, 81 k-points): 10 s (bands at 2 k-points) and 14 s (bands at 68 k-points) on 4 vCPUs (AMD EPYC).", "r²SCAN+rVV10 single point with band energies, 4 runs (11 atoms, 81 k-points): from 9 s (bands at 301 k-points) to 14 s (bands at 320 k-points) on 16 vCPUs (AMD EPYC), summing to 42 s.", "BoltzTraP2, band interpolation and Boltzmann transport (11 atoms, 8 bands, 589 irreducible k-points): 15 s on 4 vCPUs (AMD EPYC).", "Together these used 14 vCPU-minutes."]}}